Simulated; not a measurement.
{"material": "R-3m RbYS₂(10-14) on R3m BaTiO₃(11-20)", "family": "junctions of semiconductors and insulators", "design": {"substrate": "BaTiO3 R3m", "film": "RbYS2", "fit": 1}, "method": "One abrupt interface between two stoichiometric slabs in vacuum, at 0 K, with the film strained to the substrate. Indices are on the axes of each space group's standard setting. Each crystal was relaxed beforehand in r²SCAN+rVV10 in VASP. The learned potential PET-MAD ranked its faces and endings, and with D3 chose the arrangement, and but for magnetic metals and some other magnets set the film's thinning and inner displacements and each slab's far face, which DFT holds as they are. r²SCAN+rVV10 in our DFT code (PAW, 480 eV, dipole correction) relaxed up to 6 Å on each side of the interface, and the same atoms of each slab alone, for up to three pairs of endings. The values are those of the pair with the highest work of separation less the cost of its two cuts, which is the potential's less what the bare slabs gain in DFT. Band edges are those of the unstrained bulk crystals in HSE06, plus any spin–orbit shift from r²SCAN in VASP, lined up by the atoms' potentials in each slab's middle, and followed to the interface along any field there.", "check_against_measurements": {"summary": "The valence offsets were compared with published measurements on 103 pairs, whatever face was measured, and the conduction offsets on 40, many of them derived from measured gaps. They were 0.91 and 0.93 eV off (root mean square). Half of the valence offsets were within 0.38 eV, but 19 missed by over 1 eV, and the worst by 3.9 eV. Sorted afterwards, those with a face that is said to be made neutral by a partly filled plane, or with a warning of a field, did no better than predicting no change, and those with a gap of over 6 eV were about 1.2 eV off. The work and the dipole are unchecked. About a fifth of the library was added after this comparison: most of its magnets, ordered alloys and semimetals, every crystal of over 24 atoms, and those with Pr, Nd or a noble gas.", "properties": {"valence offset": {"bar": "missed, with a mean error in a change of 0.92 eV, against a bar of 0.35 and 1.76 for predicting no change", "least_change_taken_as_resolved": "0.95 eV"}, "conduction offset": {"bar": "missed, with a mean error in a change of 0.70 eV, against a bar of 0.35 and 1.42 for predicting no change", "least_change_taken_as_resolved": "0.95 eV"}}}, "known_limit": "Our DFT code often warns that a k-mesh, which is shifted off Γ, lacks the crystal's symmetry. For 107 bulk crystals with that warning, the HSE06 gaps were within 0.1 eV of VASP's. Its effect on the slabs is untested.", "warnings": ["Nothing tests how far the two crystals would react in time, or whether this interface could be grown. Other faces, endings or oxygen contents can give very different values."], "caution": "Some of these results are doubtful; see the notes after them.", "substrate": {"formula": "BaTiO3", "space_group": "R3m", "lattice_lengths_A": [5.654, 5.654, 6.944], "face": "(11-20)", "cells_in_the_ending": 1, "outer_planes_before_relaxing": "O, BaTiO at 1.4 Å, O₂ at 2.8 Å (the cut goes through a plane of O₂, and leaves it partly filled, with O)", "on_the_relaxed_bare_face": "each element's outermost atom lies at a depth of 0.0 Å for O, 1.0 Å for Ba and 1.2 Å for Ti", "hse06_gap_eV": 3.67, "r2scan_rvv10_gap_without_spin_orbit_coupling_eV": 2.6, "spin_orbit_coupling_included": true, "bare_ionisation_energy_eV": 7.02, "bare_electron_affinity_eV": 3.35}, "film": {"formula": "RbYS2", "space_group": "R-3m", "lattice_lengths_A": [4.047, 4.047, 22.85], "face": "(10-14)", "cells_in_the_ending": 1, "outer_planes_before_relaxing": "RbYS, S at 0.4 Å, RbYS at 3.1 Å", "on_the_relaxed_bare_face": "each element's outermost atom lies at a depth of 0.0 Å for Rb, 0.1 Å for S and 0.7 Å for Y", "note": "The lattice lengths are the unstrained crystal's, and the bare levels the strained film's.", "hse06_gap_eV": 3.22, "r2scan_rvv10_gap_without_spin_orbit_coupling_eV": 2.65, "spin_orbit_coupling_included": true, "bare_ionisation_energy_eV": 4.89, "bare_electron_affinity_eV": 1.67}, "fit": "2 cells of RbYS₂(10-14) on 3 of BaTiO₃(11-20), with [1-210] along [1-10-1], in 68.0 Å² and 161 atoms; the film is strained by −1.1% and −4.9% in the plane and +1.5% along its normal", "values": {"valence_offset_eV": 2.23, "conduction_offset_eV": 1.79, "work_of_separation_J_per_m2": 0.95, "shortest_distance_across_A": 2.2, "interface_dipole_eV": 0.1, "alignment": "staggered (type II), with the lower conduction edge in BaTiO₃ and the higher valence edge in RbYS₂"}, "standard_errors": {}, "definitions": {"valence_offset_eV": "The film's valence edge less the substrate's.", "conduction_offset_eV": "The film's conduction edge less the substrate's.", "work_of_separation_J_per_m2": "The energy to part the interface into two relaxed slabs, with the film still strained.", "shortest_distance_across_A": "The shortest distance between an atom of the substrate and one of the film.", "interface_dipole_eV": "How far joining raises the film's levels against the substrate's, from where a common vacuum level puts them."}, "search": ["the learned potential PET-MAD, with D3's dispersion, relaxed 32 placings, and has a work of separation of 1.03 J/m² for this one", "BaTiO₃ ends, before relaxing and in one cell of its face, in O, BaTiO at 1.4 Å, O₂ at 2.8 Å (the cut goes through a plane of O₂, and leaves it partly filled, with O)", "RbYS₂ ends, before relaxing and in one cell of its face, in RbYS, S at 0.4 Å, RbYS at 3.1 Å"], "other_endings": [], "bonding": "shortest distance across 2.20 Å (Y–O, the film's atom first); contacts within 1.17 times their covalent radii and 0.7 Å of both atoms' shortest: Y–O 2.9 per nm² at 2.20–2.30 Å, Rb–O 1.5 per nm² at 2.64 Å, S–Ba 4.4 per nm² at 3.09–3.31 Å", "structure": {"cell_A": [[4.002, 0.0, 0.0], [0.046, 16.993, 0.0], [0.0, 0.0, 53.76]], "symbols": "O Ba Ti O O O Ba Ti O O O Ba Ti O O O Ba Ti O O O Ba Ti O O O Ba Ti O O O Ba Ti O O O Ba Ti O O O Ba Ti O O O Ba Ti O O O Ba Ti O O O Ba Ti O O O Ba Ti O O O Ba Ti O O O Ba Ti O O O Ba Ti O O O Ba Ti O O O Ba Ti O O O Ba Ti O O O Ba Ti O O O Ba Ti O O S Rb Y S S Rb Y S S Rb Y S S Rb Y S S Rb Y S S Rb Y S S Rb Y S S Rb Y S S Rb Y S S Rb Y S S Rb Y S S Rb Y S S Rb Y S S Rb Y S", "substrate_atoms": 105, "positions_from_the_learned_potential_A": [[1.98, 4.23, 6.68], [4.0, 5.64, 7.71], [2.0, 3.03, 7.94], [3.96, 2.67, 7.86], [1.97, 4.16, 9.35], [1.96, 1.24, 9.2], [4.01, 2.82, 10.71], [2.06, 0.08, 10.66], [3.94, 5.61, 10.66], [1.96, 1.34, 12.08], [1.97, 4.17, 12.11], [4.01, 5.66, 13.51], [2.05, 2.89, 13.51], [3.94, 2.77, 13.51], [1.97, 4.17, 14.9], [1.96, 1.34, 14.94], [4.01, 2.83, 16.33], [2.04, 0.05, 16.33], [3.95, 5.6, 16.33], [1.96, 1.34, 17.73], [1.97, 4.17, 17.77], [4.01, 5.66, 19.16], [2.05, 2.89, 19.16], [3.94, 2.77, 19.16], [1.97, 4.15, 20.56], [1.96, 1.33, 20.68], [4.01, 2.81, 21.98], [2.04, 0.04, 22.07], [3.94, 5.58, 22.01], [1.93, 1.27, 23.56], [1.98, 4.14, 23.41], [4.0, 5.68, 24.97], [2.05, 2.98, 24.77], [3.91, 2.63, 24.88], [1.94, 4.17, 26.14], [1.99, 9.9, 6.68], [4.01, 11.31, 7.71], [2.02, 8.7, 7.94], [3.98, 8.33, 7.86], [1.99, 9.82, 9.35], [1.97, 6.91, 9.2], [4.02, 8.49, 10.71], [2.07, 5.74, 10.66], [3.96, 11.28, 10.66], [1.98, 7.0, 12.08], [1.98, 9.83, 12.11], [4.03, 11.33, 13.51], [2.06, 8.55, 13.51], [3.96, 8.44, 13.51], [1.98, 9.83, 14.9], [1.98, 7.0, 14.94], [4.02, 8.49, 16.33], [2.05, 5.72, 16.33], [3.96, 11.27, 16.33], [1.98, 7.0, 17.73], [1.98, 9.83, 17.77], [4.03, 11.33, 19.16], [2.06, 8.55, 19.16], [3.96, 8.44, 19.16], [1.98, 9.84, 20.54], [1.98, 7.01, 20.63], [0.03, 8.48, 21.96], [2.07, 5.73, 22.01], [3.94, 11.27, 21.94], [1.97, 6.9, 23.46], [1.98, 9.85, 23.29], [4.02, 11.32, 25.44], [2.05, 8.67, 24.66], [3.96, 8.37, 24.68], [1.98, 9.73, 26.03], [2.01, 15.56, 6.68], [4.03, 16.97, 7.71], [2.04, 14.36, 7.94], [3.99, 14.0, 7.86], [2.0, 15.49, 9.35], [1.99, 12.57, 9.2], [4.04, 14.15, 10.71], [2.09, 11.41, 10.66], [3.97, 16.94, 10.66], [1.99, 12.67, 12.08], [2.0, 15.5, 12.11], [4.04, 16.99, 13.51], [2.08, 14.22, 13.51], [3.97, 14.1, 13.51], [2.0, 15.5, 14.9], [1.99, 12.67, 14.94], [4.04, 14.16, 16.33], [2.07, 11.38, 16.33], [3.98, 16.93, 16.33], [1.99, 12.67, 17.73], [2.0, 15.5, 17.77], [4.04, 16.99, 19.16], [2.08, 14.22, 19.16], [3.97, 14.1, 19.16], [2.0, 15.49, 20.6], [1.99, 12.67, 20.59], [0.05, 14.13, 21.93], [2.13, 11.32, 21.93], [3.95, 16.92, 22.06], [1.97, 12.62, 23.38], [1.97, 15.58, 23.57], [4.01, 16.84, 24.83], [2.1, 13.93, 24.63], [3.95, 14.12, 24.65], [1.96, 13.03, 26.2], [3.97, 9.85, 46.92], [1.98, 15.84, 47.08], [1.98, 11.54, 46.41], [3.98, 13.42, 46.38], [1.98, 11.56, 43.77], [3.94, 0.6, 43.67], [3.98, 13.43, 43.61], [1.98, 15.21, 43.35], [3.98, 13.28, 40.84], [1.97, 10.86, 40.58], [1.98, 15.11, 40.57], [3.98, 16.94, 40.31], [1.98, 15.03, 37.81], [3.97, 12.6, 37.54], [3.99, 16.85, 37.54], [1.96, 10.18, 37.28], [3.99, 16.77, 34.78], [1.98, 14.35, 34.51], [1.97, 10.1, 34.51], [3.97, 11.93, 34.25], [1.97, 9.98, 31.78], [3.98, 16.04, 31.42], [3.97, 11.82, 31.43], [1.97, 13.64, 31.18], [3.97, 11.67, 28.71], [1.96, 9.09, 28.58], [1.97, 13.54, 28.31], [3.97, 15.38, 27.91], [3.95, 1.35, 46.92], [1.96, 7.34, 47.08], [1.95, 3.04, 46.41], [3.96, 4.92, 46.38], [1.95, 3.06, 43.77], [3.96, 9.1, 43.67], [3.96, 4.93, 43.61], [1.96, 6.72, 43.35], [3.96, 4.79, 40.84], [1.95, 2.37, 40.58], [1.96, 6.61, 40.57], [3.96, 8.44, 40.31], [1.96, 6.53, 37.81], [3.95, 4.11, 37.54], [3.96, 8.36, 37.54], [1.94, 1.69, 37.28], [3.97, 8.27, 34.78], [1.96, 5.85, 34.51], [1.94, 1.6, 34.51], [3.95, 3.43, 34.25], [1.94, 1.46, 31.81], [3.96, 7.53, 31.36], [3.95, 3.31, 31.47], [1.95, 5.11, 31.18], [3.95, 3.01, 28.8], [1.94, 0.68, 28.68], [1.95, 4.79, 28.33], [3.95, 6.58, 27.97]], "relaxed_positions_A": [[1.98, 4.23, 6.68], [4.0, 5.64, 7.71], [2.0, 3.03, 7.94], [3.96, 2.67, 7.86], [1.97, 4.16, 9.35], [1.96, 1.24, 9.2], [4.01, 2.82, 10.71], [2.06, 0.08, 10.66], [3.94, 5.61, 10.66], [1.96, 1.34, 12.08], [1.97, 4.17, 12.11], [4.01, 5.66, 13.51], [2.05, 2.89, 13.51], [3.94, 2.77, 13.51], [1.97, 4.17, 14.9], [1.96, 1.34, 14.94], [4.01, 2.83, 16.33], [2.04, 0.05, 16.33], [3.95, 5.6, 16.33], [1.96, 1.34, 17.73], [1.97, 4.17, 17.77], [4.01, 5.66, 19.16], [2.05, 2.89, 19.16], [3.94, 2.77, 19.16], [1.97, 4.16, 20.55], [1.95, 1.34, 20.66], [4.0, 2.8, 21.98], [2.04, 0.04, 22.07], [3.94, 5.59, 21.98], [1.94, 1.28, 23.53], [1.98, 4.16, 23.38], [4.0, 5.68, 24.96], [2.04, 3.0, 24.75], [3.92, 2.66, 24.83], [1.95, 4.19, 26.11], [1.99, 9.9, 6.68], [4.01, 11.31, 7.71], [2.02, 8.7, 7.94], [3.98, 8.33, 7.86], [1.99, 9.82, 9.35], [1.97, 6.91, 9.2], [4.02, 8.49, 10.71], [2.07, 5.74, 10.66], [3.96, 11.28, 10.66], [1.98, 7.0, 12.08], [1.98, 9.83, 12.11], [4.03, 11.33, 13.51], [2.06, 8.55, 13.51], [3.96, 8.44, 13.51], [1.98, 9.83, 14.9], [1.98, 7.0, 14.94], [4.02, 8.49, 16.33], [2.05, 5.72, 16.33], [3.96, 11.27, 16.33], [1.98, 7.0, 17.73], [1.98, 9.83, 17.77], [4.03, 11.33, 19.16], [2.06, 8.55, 19.16], [3.96, 8.44, 19.16], [1.98, 9.84, 20.53], [1.98, 7.02, 20.61], [0.03, 8.48, 21.97], [2.07, 5.73, 22.0], [3.94, 11.28, 21.92], [1.97, 6.9, 23.44], [1.98, 9.87, 23.28], [4.02, 11.32, 25.46], [2.04, 8.68, 24.65], [3.97, 8.38, 24.65], [1.99, 9.73, 26.03], [2.01, 15.56, 6.68], [4.03, 16.97, 7.71], [2.04, 14.36, 7.94], [3.99, 14.0, 7.86], [2.0, 15.49, 9.35], [1.99, 12.57, 9.2], [4.04, 14.15, 10.71], [2.09, 11.41, 10.66], [3.97, 16.94, 10.66], [1.99, 12.67, 12.08], [2.0, 15.5, 12.11], [4.04, 16.99, 13.51], [2.08, 14.22, 13.51], [3.97, 14.1, 13.51], [2.0, 15.5, 14.9], [1.99, 12.67, 14.94], [4.04, 14.16, 16.33], [2.07, 11.38, 16.33], [3.98, 16.93, 16.33], [1.99, 12.67, 17.73], [2.0, 15.5, 17.77], [4.04, 16.99, 19.16], [2.08, 14.22, 19.16], [3.97, 14.1, 19.16], [2.0, 15.49, 20.58], [1.99, 12.67, 20.57], [0.04, 14.14, 21.94], [2.13, 11.33, 21.94], [3.96, 16.93, 22.04], [1.98, 12.64, 23.36], [1.97, 15.61, 23.54], [4.02, 16.87, 24.84], [2.1, 13.94, 24.63], [3.95, 14.13, 24.62], [1.97, 13.02, 26.18], [3.97, 9.87, 46.91], [1.98, 15.86, 47.07], [1.97, 11.56, 46.4], [3.98, 13.44, 46.37], [1.97, 11.58, 43.76], [3.94, 0.62, 43.66], [3.98, 13.45, 43.6], [1.98, 15.24, 43.34], [3.98, 13.31, 40.83], [1.97, 10.88, 40.57], [1.98, 15.13, 40.56], [3.98, 16.96, 40.3], [1.98, 15.05, 37.8], [3.97, 12.63, 37.53], [3.98, 16.88, 37.53], [1.96, 10.2, 37.27], [3.99, 16.79, 34.76], [1.98, 14.37, 34.5], [1.97, 10.12, 34.5], [3.97, 11.95, 34.24], [1.97, 10.01, 31.74], [3.98, 16.06, 31.49], [3.97, 11.84, 31.44], [1.97, 13.67, 31.13], [3.97, 11.69, 28.67], [1.96, 9.08, 28.59], [1.97, 13.56, 28.31], [3.97, 15.39, 27.8], [3.95, 1.37, 46.91], [1.96, 7.36, 47.07], [1.95, 3.06, 46.4], [3.95, 4.94, 46.37], [1.95, 3.08, 43.76], [3.96, 9.12, 43.66], [3.95, 4.95, 43.6], [1.95, 6.74, 43.34], [3.95, 4.81, 40.83], [1.94, 2.39, 40.57], [1.96, 6.64, 40.56], [3.96, 8.46, 40.3], [1.96, 6.55, 37.8], [3.95, 4.13, 37.53], [3.96, 8.38, 37.53], [1.94, 1.71, 37.27], [3.96, 8.3, 34.76], [1.95, 5.87, 34.5], [1.94, 1.63, 34.5], [3.95, 3.45, 34.24], [1.94, 1.49, 31.79], [3.96, 7.55, 31.4], [3.95, 3.32, 31.47], [1.95, 5.12, 31.13], [3.95, 3.0, 28.75], [1.94, 0.65, 28.73], [1.95, 4.79, 28.33], [3.95, 6.6, 27.91]], "largest_force_eV_per_A": 0.015}, "notes_on_the_results": {"warnings": ["BaTiO₃'s bare levels, and so the dipole, are those of its partly filled plane, and may be far from a real surface's. So may the line-up, where the crystals hardly bond.", "In the slab of RbYS₂, the elements' potentials have shifted from the bulk's by amounts that differ by 0.28 eV, and their mean places its edges.", "The joined cell has rearranged, moving an atom of O in BaTiO₃ by 2.5 Å, and another search could end elsewhere."]}, "run_times": ["structure search with the learned potential PET-MAD and D3 (161 atoms): 411 s on 16 vCPUs (AMD EPYC).", "r²SCAN+rVV10 potentials and edges of a bulk crystal in our DFT code, 2 runs (4 to 5 atoms): 6 to 8 s each on 16 vCPUs (Intel Xeon).", "HSE06 band edges of a bulk crystal in our DFT code, 2 runs (4 to 5 atoms): 6 to 7 s each on 16 vCPUs (AMD EPYC).", "r²SCAN+rVV10 relaxation of a slab in our DFT code, 3 runs (56 to 161 atoms): 84 to 933 s each on 16 vCPUs (AMD EPYC, Intel Xeon).", "r²SCAN+rVV10 single point of a slab in our DFT code, 3 runs (56 to 161 atoms): 32 to 284 s each on 16 vCPUs (AMD EPYC, Intel Xeon)."]}